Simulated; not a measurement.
{"film": "amorphous In–Zn oxide (In:Zn = 2:1)", "defect": "an oxygen vacancy", "series": "Oxygen vacancies in amorphous In–Zn oxide (In:Zn = 2:1), from site to site", "method": "Plane-wave PAW DFT in our DFT code, at the one k-point (¼, ¼, ¼) and at the film's own fixed lattice. r²SCAN found the structures, with the middle of a smooth cutoff at 330 eV in the searches and then at 540 eV. HSE06, DD-PBE0 and HISS are single points at those structures, at 510 eV. DD-PBE0 has 1/ε∞ = 0.246 of exact exchange, by the film's calculated ε∞, and HISS is a double range-separated hybrid. An even number of electrons was relaxed without spin, and then tested for a lower magnetic state in r²SCAN, but in the hybrids only at saddles with a narrow gap. \"HSE06, relaxed\" is no single point, but has each structure converged again in HSE06. At each charge DFT relaxed starting structures about the site, and for a full shell that stayed there a learned potential proposed more. The lowest form at the site was taken, which needn't be the lowest in the cell. Where hops were searched, it then settled, step by step, into any lower minimum that it reaches with its electrons kept, either over less than 0.2 eV or, if that minimum is no hop away, by a way no higher than its lowest hop. Values are for the settled form unless they say otherwise. A vacancy lies at that O site of the perfect film which is left over when all O are matched to those by the least movement, so it can move while trapped electrons stay on some of the same metals. An ionised one often settles at another site, and its main level then includes that move. Annealing, which wasn't done, would let an ionised one find lower sites and the glass close up further about it, and so raise its levels. A hop moves an O or H by over 1.5 Å to another site, or changes what an H is bonded to. It keeps any trapped electrons at every minimum and saddle on its way, and in r²SCAN has a barrier back of at least 0.15 eV. Its barrier is r²SCAN's highest saddle over the start, with no zero-point energy or correction for images. Where it has several, those within 0.1 eV of that one were tested too, and some lower ones, as where its prefactor is large. Its rate adds the waiting time over any of them that lengthens the wait by a quarter or more in some method. An untested one may still be the slowest. A rate is along that one way, and counts no time in any minimum but the start. A hop's end may fall further. A single hop may be undone, so these aren't the activation energies of diffusion. Climbing-image nudged elastic bands (NEBs) ran towards the likeliest neighbouring minima. A saddle was sought at each hump, and any that converged was relaxed down both sides, until saddles, or NEBs with no hump, joined the two ends, or a few rounds had run. The lowest hops found are given, with each sort of end in turn. Rates are from harmonic transition-state theory with quantum modes and no thermal expansion, times Skodje and Truhlar's tunnelling factor for a parabolic barrier. A prefactor is one saddle's rate divided by exp(−barrier/kT), so it includes the zero-point energy, which the barrier leaves out. Every method's rate has r²SCAN's prefactor, in which any other mode within 15 cm⁻¹ of zero counts as 15. The modes are the whole cell's, at the lower cutoff. Structures and charges are r²SCAN's. In, Ga and Zn count as bonded to O within 2.65, 2.35 and 2.5 Å, and to H within 2.45, 2.2 and 2.25. A bond to O is broken or made if it passes that by 0.15 Å on both sides. Coordinates are in Å from the O, the vacant site, the H or the middle of two H.", "film's_making": "The film is modelled by 8 cubic, periodic and stoichiometric cells of 168 atoms, with no surface and no hydrogen of their own. A learned potential cooled each from a melt, at 30 K/ps from 1,900 to 700 K, at no pressure. Most compositions were cooled more slowly, but those like this one then tend to crystallise. r²SCAN relaxed the cells to zero pressure, though a cube keeps a shear stress of about 1 GPa, and aged them: it put a vacancy (neutral, and +2) or a proton at each O, or a hydride beside each metal atom, relaxed, undid that and relaxed again, and kept any form that was over 0.04 eV lower with no O–O or metal–metal bond. A wider search can still find lower ones. A sputtered or ALD film isn't made so, and its structure may differ.", "known_errors": "At 34 sites r²SCAN's search was repeated with twice the effort and another seed. Of their 50 lowest barriers, 37 stayed within 0.05 eV. The rest moved by a median of 24%, and three several-fold, mostly as the defect began in another form. At the full cutoff and with opposite finite differences, 12 hops' r²SCAN prefactors moved by 0.08 of a decade (root mean square; 20%), but the harmonic approximation itself wasn't tested. Converged again in cells eight times as large, in r²SCAN at the lower cutoff, 61 barriers moved by 0.10 eV (root mean square; 12% of their mean), and most where the defect rearranges the film widely. Nine more had saddles whose filled level lay over r²SCAN's conduction edge or within 0.3 eV of it, and at least four of those ionised. Even with their electrons kept at the defect, the nine fell by 25% on average (17% in HSE06 at those structures), and two by over 75%. At the same structures, 31 r²SCAN barriers differed in VASP by 0.05 eV (root mean square; 6%). Against the RPA at the same structures, 36 barriers of defects with H were on average 12% lower in r²SCAN, and 7 to 8% in HSE06 and DD-PBE0, while HISS's scattered by 12%. For 24 of bare vacancies, the root mean square difference was 5% in HSE06 and DD-PBE0, 10% in r²SCAN and 14% in HISS. ", "lab_check": "We found no measured barrier or rate that is known to be this defect's, so these values are unchecked. Models of films' anneals and transistors' drift that were built on like calculations have missed their tests against measurements.", "cell": {"atoms": "In48 Zn24 O96", "side_Å": 12.98, "film's_density_g/cm³": 6.48}, "site": "cell 5, site 150 (In3), an O that was chosen at random, apart from its cell's others", "charges": [{"charge": "+2", "start": {"vacant_O_site_in_the_perfect_film,_which_isn't_the_chosen_one": {"its_metals_(and_how_many_O_each_has)": "In at 2.10 Å (6 O), Zn at 2.12 Å (5 O), In at 2.14 Å (6 O), In at 2.28 Å (5 O)", "Bader_charge_e": -1.29, "electron's_potential_energy_over_the_mean_at_O_eV": 0.11}}, "search": "27 relaxations at neighbouring places, 72 NEBs and 67 saddles", "hops": [{"hop": "the vacancy moves", "saddles_on_the_way": 2, "at_the_highest": "a rearrangement on the way", "film's_change": {"furthest_move": "O by 2.42 Å", "move_over_0.5_Å": "8 O and 1 In", "bonds_broken": "9 In–O and 1 Zn–O", "bonds_made": "4 In–O and 4 Zn–O"}, "saddle": {"its_unstable_mode_moves_most": "O", "moving_O's_metals": "In at 2.16 Å (5 O), In at 2.18 Å (5 O), In at 2.20 Å (5 O)", "atoms_within_3.5_Å_of_the_moving_O_xyz": "O 0.00 0.00 0.00; In -0.17 2.12 0.34; In -0.94 -0.76 1.81; In 0.85 0.08 -2.03; Zn -1.02 -2.09 -1.11; O 0.36 2.12 -1.69; O -0.97 1.38 2.33; O 0.92 -2.12 -1.76; O -0.39 -2.81 0.66; In -2.94 0.63 -0.36; O -2.73 -1.29 -1.02; O 0.76 -1.38 2.87; O -2.22 2.47 0.20; In 1.80 -2.82 0.03; In 2.73 -0.32 1.93; O -2.97 -0.39 1.55", "imaginary_wavenumber_cm⁻¹": 69}, "end": {"metals_about_the_emptied_site": "In3"}, "end_over_the_start_eV": {"r²SCAN": 0.7, "HSE06": 0.62, "DD-PBE0": 0.63, "HISS": 0.75, "HSE06, relaxed": 0.6}, "barrier_eV": {"r²SCAN": 0.85, "HSE06": 0.7, "DD-PBE0": 0.72, "HISS": 0.75, "HSE06, relaxed": 0.68}, "barrier's_range_across_methods": {"eV": 0.17, "percent_of_their_mean": 23}, "zero-point_change_eV": -0.01, "other_saddles_that_slow_it": [{"over_r²SCAN's_highest_eV": {"r²SCAN": -0.13, "HSE06": 0.02, "DD-PBE0": 0.02, "HISS": 0.12}, "imaginary_wavenumber_cm⁻¹": 119, "zero-point_change_eV": -0.05, "prefactor_THz": {"100 °C": 150.0, "250 °C": 130.0, "400 °C": 120.0}}], "rates": {"100 °C": {"prefactor_THz": 11.0, "log10_of_the_rate_per_second": {"r²SCAN": 1.5, "HSE06": 3.5, "DD-PBE0": 3.3, "HISS": 2.3, "HSE06, relaxed": 3.7}, "range_in_decades": 2.2}, "250 °C": {"prefactor_THz": 11.0, "log10_of_the_rate_per_second": {"r²SCAN": 4.8, "HSE06": 6.2, "DD-PBE0": 6.1, "HISS": 5.5, "HSE06, relaxed": 6.4}, "range_in_decades": 1.5}, "400 °C": {"prefactor_THz": 11.0, "log10_of_the_rate_per_second": {"r²SCAN": 6.7, "HSE06": 7.7, "DD-PBE0": 7.6, "HISS": 7.2, "HSE06, relaxed": 7.9}, "range_in_decades": 1.2}}, "notes": ["Its rates count the other saddle given too, while the barrier and the prefactor beside them are those of r²SCAN's highest alone. A height over it is from single points at both saddles, as the search left them, with spin tested only at a narrow gap. Relaxed HSE06 takes HSE06's."]}, {"hop": "the vacancy moves", "saddles_on_the_way": 3, "at_the_highest": "a rearrangement on the way", "film's_change": {"furthest_move": "O by 2.64 Å", "move_over_0.5_Å": "7 O", "bonds_broken": "6 In–O and 1 Zn–O", "bonds_made": "4 In–O and 4 Zn–O"}, "saddle": {"its_unstable_mode_moves_most": "O", "moving_O's_metals": "Zn at 1.98 Å (5 O), In at 2.13 Å (5 O), In at 2.20 Å (6 O), In at 2.61 Å (5 O)", "atoms_within_3.5_Å_of_the_moving_O_xyz": "O 0.00 0.00 0.00; Zn -1.72 0.94 -0.28; In -0.21 -1.58 1.41; In 1.20 1.12 -1.46; In -0.87 -1.70 -1.77; O 0.80 -0.78 -2.48; O -0.57 2.25 -1.48; O -2.67 -0.67 0.89; O -1.72 1.94 1.54; In 0.07 1.56 2.59; O -0.94 -2.90 -0.05; O 0.04 -0.40 3.10; O 1.83 -2.23 1.26", "imaginary_wavenumber_cm⁻¹": 103}, "end": {"metals_about_the_emptied_site": "In3Zn"}, "end_over_the_start_eV": {"r²SCAN": 0.41, "HSE06": 0.34, "DD-PBE0": 0.35, "HISS": 0.44, "HSE06, relaxed": 0.32}, "barrier_eV": {"r²SCAN": 0.9, "HSE06": 0.92, "DD-PBE0": 0.93, "HISS": 1.04, "HSE06, relaxed": 0.91}, "barrier's_range_across_methods": {"eV": 0.14, "percent_of_their_mean": 15}, "zero-point_change_eV": -0.04, "rates": {"100 °C": {"prefactor_THz": 48.0, "log10_of_the_rate_per_second": {"r²SCAN": 1.5, "HSE06": 1.2, "DD-PBE0": 1.2, "HISS": -0.4, "HSE06, relaxed": 1.4}, "range_in_decades": 1.9}, "250 °C": {"prefactor_THz": 44.0, "log10_of_the_rate_per_second": {"r²SCAN": 5.0, "HSE06": 4.7, "DD-PBE0": 4.7, "HISS": 3.6, "HSE06, relaxed": 4.9}, "range_in_decades": 1.4}, "400 °C": {"prefactor_THz": 42.0, "log10_of_the_rate_per_second": {"r²SCAN": 6.9, "HSE06": 6.7, "DD-PBE0": 6.7, "HISS": 5.8, "HSE06, relaxed": 6.8}, "range_in_decades": 1.1}}}, {"hop": "the vacancy moves", "saddles_on_the_way": 1, "film's_change": {"furthest_move": "O by 2.51 Å", "move_over_0.5_Å": "10 O", "bonds_broken": "7 In–O and 2 Zn–O", "bonds_made": "4 In–O and 5 Zn–O"}, "saddle": {"its_unstable_mode_moves_most": "O", "moving_O's_metals": "Zn at 1.82 Å (4 O), In at 2.01 Å (5 O), Zn at 2.23 Å (5 O)", "atoms_within_3.5_Å_of_the_moving_O_xyz": "O 0.00 0.00 0.00; Zn 1.60 0.86 0.07; In -1.18 0.45 -1.56; Zn 0.99 -1.63 1.15; O 2.14 0.05 1.89; O -2.74 -0.76 -0.62; O -0.71 -2.53 1.32; O 1.88 -2.30 -0.60; Zn 0.81 -2.01 -2.29; O -1.02 -1.41 -2.65; O -0.36 2.17 2.29; O 1.62 2.82 0.35; In -2.06 1.11 2.57", "imaginary_wavenumber_cm⁻¹": 43}, "end": {"metals_about_the_emptied_site": "In3Zn"}, "end_over_the_start_eV": {"r²SCAN": 0.22, "HSE06": 0.05, "DD-PBE0": 0.06, "HISS": 0.0, "HSE06, relaxed": 0.02}, "barrier_eV": {"r²SCAN": 1.05, "HSE06": 0.9, "DD-PBE0": 0.91, "HISS": 0.89, "HSE06, relaxed": 0.88}, "barrier's_range_across_methods": {"eV": 0.17, "percent_of_their_mean": 18}, "zero-point_change_eV": -0.01, "rates": {"100 °C": {"prefactor_THz": 120.0, "log10_of_the_rate_per_second": {"r²SCAN": -0.1, "HSE06": 2.0, "DD-PBE0": 1.8, "HISS": 2.1, "HSE06, relaxed": 2.2}, "range_in_decades": 2.3}, "250 °C": {"prefactor_THz": 140.0, "log10_of_the_rate_per_second": {"r²SCAN": 4.0, "HSE06": 5.5, "DD-PBE0": 5.4, "HISS": 5.6, "HSE06, relaxed": 5.6}, "range_in_decades": 1.6}, "400 °C": {"prefactor_THz": 140.0, "log10_of_the_rate_per_second": {"r²SCAN": 6.3, "HSE06": 7.4, "DD-PBE0": 7.4, "HISS": 7.5, "HSE06, relaxed": 7.6}, "range_in_decades": 1.2}}}]}, {"charge": "0", "start": {"vacant_O_site_in_the_perfect_film": {"its_metals_(and_how_many_O_each_has)": "In at 2.03 Å (5 O), In at 2.15 Å (6 O), In at 2.18 Å (6 O)", "Bader_charge_e": -1.28, "electron's_potential_energy_over_the_mean_at_O_eV": 0.19}, "trapped_electrons": {"of_the_highest_filled_level": "In with 3 O has 23% (and gains 0.76 e), In with 4 O has 10% (and gains 0.33 e)", "closest_of_those_metals": "In–In at 2.80 Å, against 3.09 in the perfect film"}}, "search": "13 relaxations at neighbouring places, 12 NEBs and 16 saddles", "ionising": "It can give electrons to the conduction band. In r²SCAN the lowest such way found has its top 0.27 eV over the start. That is only an upper bound, and has no rate, since the band lies well over its true edge at this k-point. That way is lower than any hop that was found at this charge, so in r²SCAN it would probably ionise first.", "hops": [{"hop": "the vacancy moves", "saddles_on_the_way": 1, "at_the_highest": "a rearrangement on the way", "film's_change": {"furthest_move": "O by 3.93 Å", "move_over_0.5_Å": "3 O", "bonds_broken": "4 In–O", "bonds_made": "4 In–O and 1 Zn–O"}, "saddle": {"its_unstable_mode_moves_most": "O", "moving_O's_metals": "In at 2.07 Å (5 O), In at 2.24 Å (5 O), In at 2.33 Å (6 O)", "atoms_within_3.5_Å_of_the_moving_O_xyz": "O 0.00 0.00 0.00; In 1.35 -0.71 1.40; In -1.49 1.66 0.01; In -0.64 -0.41 -2.21; O -2.39 -0.61 -0.78; In 1.27 2.30 0.69; O 2.03 -1.97 -0.42; O -1.26 1.62 -2.09; In -2.42 -1.14 1.38; O 2.78 0.78 1.00; O 0.47 0.37 3.08; O -2.34 0.95 1.92; In 0.30 -3.19 -0.27; O -0.60 -2.60 -2.04; O 1.21 -0.19 -3.15; Zn 2.58 -0.97 -2.10", "imaginary_wavenumber_cm⁻¹": 76}, "end": {"trapped_electrons": {"of_the_highest_filled_level": "In with 3 O has 17% (and gains 0.62 e), In with 4 O has 13% (and gains 0.47 e)", "closest_of_those_metals": "In–In at 2.94 Å, against 3.69 in the perfect film"}, "metals_about_the_emptied_site": "In4"}, "end_over_the_start_eV": {"r²SCAN": 0.63, "HSE06": 0.54, "DD-PBE0": 0.54, "HISS": 0.53}, "barrier_eV": {"r²SCAN": 1.17, "HSE06": 1.2, "DD-PBE0": 1.21, "HISS": 1.37}, "barrier's_range_across_methods": {"eV": 0.2, "percent_of_their_mean": 16}, "zero-point_change_eV": -0.04, "rates": {"100 °C": {"prefactor_THz": 140.0, "log10_of_the_rate_per_second": {"HSE06": -2.0, "DD-PBE0": -2.1, "HISS": -4.4}, "range_in_decades": 2.4}, "250 °C": {"prefactor_THz": 130.0, "log10_of_the_rate_per_second": {"HSE06": 2.6, "DD-PBE0": 2.5, "HISS": 0.9}, "range_in_decades": 1.7}, "400 °C": {"prefactor_THz": 120.0, "log10_of_the_rate_per_second": {"HSE06": 5.1, "DD-PBE0": 5.1, "HISS": 3.8}, "range_in_decades": 1.3}}, "notes": ["At the saddle, in r²SCAN, the highest filled level lies over the conduction edge or within 0.3 eV of it, so in a larger cell the band may take its electrons."]}, {"hop": "the vacancy moves", "saddles_on_the_way": 1, "film's_change": {"furthest_move": "O by 2.42 Å", "move_over_0.5_Å": "5 O and 1 In", "bonds_broken": "1 In–O", "bonds_made": "4 In–O"}, "saddle": {"its_unstable_mode_moves_most": "O", "moving_O's_metals": "In at 2.05 Å (4 O), In at 2.06 Å (4 O)", "atoms_within_3.5_Å_of_the_moving_O_xyz": "O 0.00 0.00 0.00; In -0.38 -1.34 1.50; In 0.22 2.00 0.47; O 0.52 2.59 -1.46; Zn 1.43 -1.32 -2.36; O -0.80 0.03 3.00; In -2.90 1.19 -0.16; O -1.75 2.47 1.08; In -1.88 -0.81 -2.49; O 1.38 -2.78 -1.10; O -2.29 1.23 -2.14; O 2.75 0.15 -1.95; O -0.01 -0.62 -3.33; In 3.47 -0.25 -0.02; In -0.50 -3.43 -0.47", "imaginary_wavenumber_cm⁻¹": 146}, "end": {"trapped_electrons": {"of_the_highest_filled_level": "In with 4 O has 22% (and gains 0.72 e), In with 4 O has 7% (and gains 0.21 e)", "closest_of_those_metals": "In–In at 3.43 Å, against 3.83 in the perfect film"}, "metals_about_the_emptied_site": "In3"}, "end_over_the_start_eV": {"r²SCAN": 0.65, "HSE06": 0.73, "DD-PBE0": 0.74, "HISS": 0.98}, "barrier_eV": {"r²SCAN": 1.44, "HSE06": 1.58, "DD-PBE0": 1.62, "HISS": 1.97}, "barrier's_range_across_methods": {"eV": 0.53, "percent_of_their_mean": 32}, "zero-point_change_eV": -0.04, "rates": {"100 °C": {"prefactor_THz": 140.0, "log10_of_the_rate_per_second": {"DD-PBE0": -7.8}}, "250 °C": {"prefactor_THz": 130.0, "log10_of_the_rate_per_second": {"DD-PBE0": -1.5}}, "400 °C": {"prefactor_THz": 120.0, "log10_of_the_rate_per_second": {"DD-PBE0": 1.9}}}, "notes": ["At the saddle, in r²SCAN, HSE06 and HISS, the highest filled level lies over the conduction edge or within 0.3 eV of it, so in a larger cell the band may take its electrons.", "At the saddle, relaxing in HSE06 led to another structure, with a move of 0.7 Å, so that has no value.", "At the end, in r²SCAN, the highest filled level lies over the conduction edge or within 0.3 eV of it, so in a larger cell the band may take its electrons."]}], "notes": ["At the start, relaxing in HSE06 led to another structure, with a move of 0.6 Å, so that has no value."]}], "note_on_the_runs": "A run of rough relaxations has up to four, with the time of all and the steps of the longest.", "run_times": ["rough r²SCAN relaxations of a search, in our DFT code, 11 runs (167 atoms): 84 to 799 s each on 4 vCPUs (AMD EPYC, Intel Xeon).", "rough r²SCAN bands, with their saddles and descents, in our DFT code, 84 runs (167 atoms): 76 to 2,382 s each on 8 vCPUs (AMD EPYC, AMD EPYC 9755, Intel Xeon).", "rough r²SCAN relaxations of a search, in our DFT code, 3 runs (167 atoms): 145 to 303 s each on 8 vCPUs (AMD EPYC).", "r²SCAN saddle search and single point, in our DFT code, 6 runs (167 atoms): 193 to 377 s each on 8 vCPUs (AMD EPYC, AMD EPYC 9755, Intel Xeon).", "single points in HSE06, DD-PBE0, HISS, with the search for lower states, in our DFT code, 4 runs (167 atoms): 38 to 98 s each on one H200.", "HSE06 saddle search and single point, in our DFT code, 2 runs (167 atoms): 32 to 45 s each on one H200.", "r²SCAN relaxation and single point, in our DFT code, 5 runs (167 atoms): 165 to 461 s each on 8 vCPUs (AMD EPYC, AMD EPYC 9755, Intel Xeon).", "HSE06 relaxation and single point, in our DFT code, 2 runs (167 atoms): 24 to 26 s each on one H200.", "the whole cell's rough r²SCAN force constants, by finite differences, in our DFT code, 5 runs (167 atoms): 186 to 238 s each on one H100.", "the whole cell's rough r²SCAN force constants, by finite differences, in our DFT code, 3 runs (167 atoms): 162 to 182 s each on one H200.", "single points in HSE06, DD-PBE0, HISS, with the search for lower states, in our DFT code, 6 runs (167 atoms): 38 to 113 s each on one H100.", "HSE06 saddle search and single point, in our DFT code, 3 runs (167 atoms): 34 to 49 s each on one H100.", "HSE06 relaxation and single point, in our DFT code, 3 runs (167 atoms): 26 to 38 s each on one H100.", "single points in r²SCAN, HSE06, DD-PBE0, HISS, with the search for lower states, in our DFT code, 2 runs (167 atoms): 52 to 59 s each on one H100."]}